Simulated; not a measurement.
{"subject": "Diffusion of Ti along the Σ9 (114)[1-10] symmetric tilt boundary of W (bcc)", "series": ["Solutes and the host's own atoms diffusing along the Σ9 (114)[1-10] symmetric tilt boundary of W (bcc), in which the moving element changes", "Diffusion of Ti along grain boundaries of W (bcc), in which the boundary changes", "Diffusion of Ti along the Σ9 (114)[1-10] symmetric tilt boundary of metals, in which the host changes"], "method": "Plane-wave PAW r²SCAN, at a cutoff of 360 eV, with no spin–orbit coupling, zero-point energy, tunnelling or entropy. The periodic cell has 136 sites and one defect, 9.0 Å from its images. Its size is fixed, as are the atoms at its second boundary, 13.0 Å away. The perfect crystal's cell has 128 sites, and meshes that are about as dense. A learned potential proposed the defect's forms and the hops between them, some of several atoms at once, within about 4.5 Å of the boundary. An optimiser of ours then relaxed on r²SCAN's forces the forms that might be lowest, and the forms and saddles of the lowest routes, aiming at 0.03 eV/Å, on 4 k-points and with a Gaussian smearing of 0.25 eV. Those runs had no spin. It passed by those of the host's hops that the potential, corrected by the case's DFT results, put about 0.3 eV or more under their route's top. Each relaxed hop was traced from end to end, in steps that move no atom by more than about 1 Å, so a short one may have no points but its ends and its top. No frequencies were calculated. Each energy is a single point on 24 k-points, with a search for lower electronic states, extrapolated from a smearing of 0.15 eV. There the program solves a few k-points and interpolates to the rest, and the search's trials take a coarser mesh. The other methods are such single points on r²SCAN's deciding structures, on 24 k-points, scaled to their own volume of W: PBEsol (330 eV, lengths × 0.9952) and RPBE (330 eV, lengths × 1.0091). Lengths, charges and moments are r²SCAN's. A route is a chain of hops that carries Ti on without end, at least partly along the named direction, and its migration barrier is its highest point over that defect's lowest form. A guest and its vacancy or extra atom travel together, within about half the cell's width, so routes on which they part are left out. Each activation energy counts from the lowest state in its own cell, so where the boundary binds the mover it can have a higher one than the crystal and still carry more. An activation energy adds the cost of forming that defect from the lowest state of Ti in the same cell, with the host's atoms taken from or given to the perfect crystal.", "known_errors": "In random cases without a gap, a second search, twice as hard and on another potential, changed the easiest direction's value by 0.03 eV on average (2% of the mean value), and by over 0.1 eV in 4 of 32, and the other direction's by 0.02 eV on average (1% of the mean value), and by over 0.1 eV in 3 of 32. In tests, mostly of metals' grain boundaries, a new search in a cell of about twice the area changed the easiest direction's value by 0.15 eV on average (8% of the mean value), and by over 0.1 eV in 7 of 12, and the other direction's by 0.13 eV on average (6% of the mean value), and by over 0.1 eV in 3 of 11. One ordered boundary or interface at 0 K isn't a real one, which is more disordered and has many routes.", "lab_check": "This sort missed its lab check, of activation energies in metals. Differences between guests in one metal were off by 0.41 eV, or 148% of their measured size. Differences between metals' self-diffusion were off by 0.50 eV, or 54% of their measured size. Most guests' measurements are of the triple product, which includes segregation, and were compared with the route's top over the guest in the perfect crystal. The median of three of our higher-energy boundaries stood for a polycrystal. Each was taken in its easiest direction, though a real polycrystal needs the harder ones too.", "clean_boundary": {"method": "r²SCAN", "crystal": "bcc", "sigma": 9, "disorientation_deg": 38.94, "energy_J_m2": 2.654, "excess_volume_A": 0.35, "work_of_separation_J_m2": 5.47, "roomiest_hole_radius_A": 2.22, "roomiest_hole_radius_in_the_bulk_A": 1.77, "repeat_in_coincidence_cells": 1, "found_by": "A search of 4,197 trials on interatomic potentials, ranked by the learned PET-MAD, varied the grains' slide, the boundary's number of atoms and its repeat, at the crystal's composition. r²SCAN relaxed the lowest candidates, and this is the lowest of those that ended soundly, or the simplest that ties with it."}, "in_the_perfect_crystal": [{"defect": "Ti on a site", "searched": {"PET-MAD": {"starts": 5, "forms": 1}, "r²SCAN": {"forms": 1}}, "forms": [{"form": "A", "Ti": {"neighbours_A": {"W": [2.75, 2.75, 2.75, 2.75, 2.75, 2.75, 2.75, 2.75, 3.16, 3.16, 3.16, 3.16, 3.16, 3.16]}, "next_atom_beyond_those_A": 4.48, "Voronoi_volume_A3": 16.0, "from_the_nearest_W_site_A": 0.0, "Bader_charge_e": 1.28}, "over_the_lowest_form_eV": {"r²SCAN": 0.0}}], "lowest_form_over_the_lowest_state_of_Ti_here_eV": {"r²SCAN": 0.0, "PBEsol": 0.0, "RPBE": 0.0}}, {"defect": "Ti in place of W, with one W vacancy", "searched": {"PET-MAD": {"starts": 25, "forms": 5, "paths": 15}, "r²SCAN": {"forms": 4, "paths": 2, "further_tops_looked_at": 1}}, "forms": [{"form": "A", "Ti": {"neighbours_A": {"W": [2.75, 2.75, 2.75, 2.75, 2.75, 2.75, 2.76, 2.77, 3.16, 3.16, 3.16, 3.16, 3.16, 3.17]}, "next_atom_beyond_those_A": 4.48, "Voronoi_volume_A3": 16.0, "from_the_nearest_W_site_A": 0.0, "Bader_charge_e": 1.28}, "emptiest_W_site_before_it_was_emptied": {"neighbours_A": {"W": [2.74, 2.74, 2.74, 2.74, 2.74, 2.74, 2.74, 2.74, 3.17, 3.17, 3.17, 3.17, 3.17, 3.17]}, "next_atom_beyond_those_A": 4.48, "Voronoi_volume_A3": 15.9}, "nearest_atom_to_that_site_now_A": 2.71, "Ti_to_that_A": 5.25, "over_the_lowest_form_eV": {"r²SCAN": 0.0}}, {"form": "B", "Ti": {"neighbours_A": {"W": [2.75, 2.75, 2.75, 2.75, 2.76, 2.76, 2.76, 2.76, 3.15, 3.15, 3.15, 3.15, 3.16, 3.17]}, "next_atom_beyond_those_A": 4.47, "Voronoi_volume_A3": 16.0, "from_the_nearest_W_site_A": 0.01, "Bader_charge_e": 1.28}, "emptiest_W_site_before_it_was_emptied": {"neighbours_A": {"W": [2.74, 2.74, 2.74, 2.74, 2.74, 2.74, 2.74, 2.74, 3.17, 3.17, 3.17, 3.17, 3.17, 3.17]}, "next_atom_beyond_those_A": 4.48, "Voronoi_volume_A3": 15.9}, "nearest_atom_to_that_site_now_A": 2.71, "Ti_to_that_A": 4.47, "over_the_lowest_form_eV": {"r²SCAN": 0.03}}, {"form": "C", "Ti": {"neighbours_A": {"W": [2.75, 2.75, 2.75, 2.75, 2.75, 2.75, 2.75, 2.79, 3.16, 3.16, 3.16, 3.16, 3.16, 3.16]}, "next_atom_beyond_those_A": 4.48, "Voronoi_volume_A3": 16.0, "from_the_nearest_W_site_A": 0.0, "Bader_charge_e": 1.27}, "emptiest_W_site_before_it_was_emptied": {"neighbours_A": {"W": [2.74, 2.74, 2.74, 2.74, 2.74, 2.74, 2.74, 2.74, 3.17, 3.17, 3.17, 3.17, 3.17, 3.17]}, "next_atom_beyond_those_A": 4.48, "Voronoi_volume_A3": 15.9}, "nearest_atom_to_that_site_now_A": 2.7, "Ti_to_that_A": 5.49, "over_the_lowest_form_eV": {"r²SCAN": 0.1}}, {"form": "D", "Ti": {"neighbours_A": {"W": [2.73, 2.73, 2.73, 2.77, 2.77, 2.78, 2.84, 3.09, 3.09, 3.09, 3.21, 3.21, 3.21]}, "next_atom_beyond_those_A": 4.37, "Voronoi_volume_A3": 17.8, "from_the_nearest_W_site_A": 0.1, "Bader_charge_e": 1.3}, "emptiest_W_site_before_it_was_emptied": {"neighbours_A": {"W": [2.74, 2.74, 2.74, 2.74, 2.74, 2.74, 2.74, 2.74, 3.17, 3.17, 3.17, 3.17, 3.17, 3.17]}, "next_atom_beyond_those_A": 4.48, "Voronoi_volume_A3": 15.9}, "nearest_atom_to_that_site_now_A": 2.64, "Ti_to_that_A": 2.64, "over_the_lowest_form_eV": {"r²SCAN": 0.11}}], "lowest_form_over_the_lowest_state_of_Ti_here_eV": {"r²SCAN": 3.6, "PBEsol": 3.44, "RPBE": 3.23}, "main_hops": [{"hop": 1, "between_forms": ["D", "D"], "atoms_that_move_A": [["Ti", 2.54]], "Ti_at_the_top": {"neighbours_A": {"W": [2.69, 2.69, 2.69, 2.69, 2.69, 2.69]}, "next_atom_beyond_those_A": 3.4, "Voronoi_volume_A3": 19.8, "Bader_charge_e": 1.25}, "top_over_its_two_ends_eV": {"r²SCAN": [1.26, 1.26]}, "top_over_the_lowest_form_eV": {"r²SCAN": 1.38}}, {"hop": 2, "between_forms": ["D", "B"], "atoms_that_move_A": [["W", 2.67]], "W_at_the_top": {"neighbours_A": {"W": [2.67, 2.67, 2.67, 2.69, 2.7, 2.7]}, "next_atom_beyond_those_A": 3.26, "Voronoi_volume_A3": 19.5, "Bader_charge_e": 0.07}, "top_over_its_two_ends_eV": {"r²SCAN": [1.85, 1.94]}, "top_over_the_lowest_form_eV": {"r²SCAN": 1.97}}], "lowest_route_in_any_direction": {"hops_in_a_repeat": 7, "repeat_A": 2.74, "highest_hop": 2, "migration_barrier_eV": {"r²SCAN": 1.97, "PBEsol": 1.85, "RPBE": 1.75}}}, {"defect": "Ti as an interstitial, or on a site beside an interstitial W atom", "not_calculated": "The learned potential put this defect's forms, and any routes that it found, over 1 eV above another's."}], "at_the_boundary": [{"defect": "Ti on a site", "searched": {"PET-MAD": {"starts": 28, "forms": 12}, "r²SCAN": {"forms": 1}}, "forms": [{"form": "A", "Ti": {"height_A": 0.12, "neighbours_A": {"W": [2.72, 2.95, 3.06, 3.06, 3.07, 3.08, 3.08, 3.15, 3.16, 3.16, 3.2, 3.35, 3.35, 3.36, 3.37]}, "next_atom_beyond_those_A": 3.63, "Voronoi_volume_A3": 20.3, "from_the_nearest_W_site_A": 0.23, "Bader_charge_e": 1.39}, "over_the_lowest_form_eV": {"r²SCAN": 0.0}}], "lowest_form_over_the_lowest_state_of_Ti_here_eV": {"r²SCAN": 0.0, "PBEsol": 0.0, "RPBE": 0.0}}, {"defect": "Ti in place of W, with one W vacancy", "searched": {"PET-MAD": {"starts": 282, "forms": 315, "paths": 527}, "r²SCAN": {"forms": 24, "paths": 15, "further_tops_looked_at": 11}}, "forms": [{"form": "A", "Ti": {"height_A": 0.08, "neighbours_A": {"W": [3.05, 3.08, 3.08, 3.09, 3.09, 3.14, 3.14, 3.15, 3.15, 3.19, 3.22, 3.22, 3.25, 3.26, 3.69, 3.73]}, "next_atom_beyond_those_A": 4.33, "Voronoi_volume_A3": 21.7, "from_the_nearest_W_site_A": 0.31, "Bader_charge_e": 1.39}, "emptiest_W_site_before_it_was_emptied": {"height_A": 0.05, "neighbours_A": {"W": [2.59, 2.63, 2.68, 2.69, 2.69, 2.69, 2.69, 2.98, 3.01, 3.08, 3.08]}, "next_atom_beyond_those_A": 4.28, "Voronoi_volume_A3": 15.6}, "nearest_atom_to_that_site_now_A": 2.25, "Ti_to_that_A": 2.52, "over_the_lowest_form_eV": {"r²SCAN": 0.0}}, {"form": "B", "Ti": {"height_A": 0.13, "neighbours_A": {"W": [2.82, 2.97, 3.0, 3.0, 3.07, 3.07, 3.08, 3.14, 3.19, 3.2, 3.28, 3.29, 3.36, 3.36, 3.58, 3.69]}, "next_atom_beyond_those_A": 4.34, "Voronoi_volume_A3": 20.8, "from_the_nearest_W_site_A": 0.23, "Bader_charge_e": 1.38}, "emptiest_W_site_before_it_was_emptied": {"height_A": 2.02, "neighbours_A": {"W": [2.59, 2.67, 2.68, 2.72, 2.72, 2.79, 3.11, 3.11, 3.15, 3.2, 3.2, 3.31, 3.31]}, "next_atom_beyond_those_A": 4.14, "Voronoi_volume_A3": 17.3}, "nearest_atom_to_that_site_now_A": 1.51, "Ti_to_that_A": 4.68, "host_atoms_well_off_their_sites": 1, "over_the_lowest_form_eV": {"r²SCAN": 0.07}}, {"form": "C", "Ti": {"height_A": 1.92, "neighbours_A": {"W": [2.52, 2.67, 2.69, 2.76, 2.81, 2.91, 3.03, 3.08, 3.18, 3.19, 3.21, 3.23]}, "next_atom_beyond_those_A": 3.91, "Voronoi_volume_A3": 17.6, "from_the_nearest_W_site_A": 0.15, "Bader_charge_e": 1.18}, "emptiest_W_site_before_it_was_emptied": {"height_A": 1.31, "neighbours_A": {"W": [2.68, 2.68, 2.69, 2.69, 2.69, 2.69, 2.76, 3.11, 3.17, 3.2, 3.2, 3.46, 3.46]}, "next_atom_beyond_those_A": 4.25, "Voronoi_volume_A3": 16.9}, "nearest_atom_to_that_site_now_A": 1.5, "Ti_to_that_A": 3.29, "host_atoms_well_off_their_sites": 1, "over_the_lowest_form_eV": {"r²SCAN": 0.89}}, {"form": "D", "Ti": {"height_A": 3.38, "neighbours_A": {"W": [2.68, 2.73, 2.74, 2.75, 2.77, 2.77, 2.8, 2.85, 3.12, 3.16, 3.18, 3.18, 3.21]}, "next_atom_beyond_those_A": 3.56, "Voronoi_volume_A3": 16.3, "from_the_nearest_W_site_A": 0.08, "Bader_charge_e": 1.24}, "emptiest_W_site_before_it_was_emptied": {"height_A": 0.05, "neighbours_A": {"W": [2.59, 2.63, 2.68, 2.69, 2.69, 2.69, 2.69, 2.98, 3.01, 3.08, 3.08]}, "next_atom_beyond_those_A": 4.28, "Voronoi_volume_A3": 15.6}, "nearest_atom_to_that_site_now_A": 2.27, "Ti_to_that_A": 4.2, "over_the_lowest_form_eV": {"r²SCAN": 0.97}}, {"form": "E", "Ti": {"height_A": 1.34, "neighbours_A": {"W": [2.63, 2.64, 2.71, 2.74, 2.74, 2.81, 2.85, 3.01, 3.14, 3.26, 3.26, 3.34]}, "next_atom_beyond_those_A": 4.14, "Voronoi_volume_A3": 17.5, "from_the_nearest_W_site_A": 0.17, "Bader_charge_e": 1.18}, "emptiest_W_site_before_it_was_emptied": {"height_A": 0.05, "neighbours_A": {"W": [2.59, 2.63, 2.68, 2.69, 2.69, 2.69, 2.69, 2.98, 3.01, 3.08, 3.08]}, "next_atom_beyond_those_A": 4.28, "Voronoi_volume_A3": 15.6}, "nearest_atom_to_that_site_now_A": 2.23, "Ti_to_that_A": 2.52, "over_the_lowest_form_eV": {"r²SCAN": 1.06}}, {"form": "F", "Ti": {"height_A": 3.35, "neighbours_A": {"W": [2.67, 2.7, 2.74, 2.78, 2.79, 2.81, 2.89, 3.08, 3.1, 3.22, 3.24, 3.25]}, "next_atom_beyond_those_A": 3.52, "Voronoi_volume_A3": 17.9, "from_the_nearest_W_site_A": 0.15, "Bader_charge_e": 1.25}, "emptiest_W_site_before_it_was_emptied": {"height_A": 2.02, "neighbours_A": {"W": [2.59, 2.67, 2.68, 2.72, 2.72, 2.79, 3.11, 3.11, 3.15, 3.2, 3.2, 3.31, 3.31]}, "next_atom_beyond_those_A": 4.14, "Voronoi_volume_A3": 17.3}, "nearest_atom_to_that_site_now_A": 1.66, "Ti_to_that_A": 2.58, "host_atoms_well_off_their_sites": 1, "over_the_lowest_form_eV": {"r²SCAN": 1.21}}, {"form": "G", "Ti": {"height_A": 3.26, "neighbours_A": {"W": [2.72, 2.73, 2.75, 2.78, 2.83, 2.83, 2.91, 3.1, 3.1, 3.23, 3.24, 3.3]}, "next_atom_beyond_those_A": 3.59, "Voronoi_volume_A3": 18.7, "from_the_nearest_W_site_A": 0.21, "Bader_charge_e": 1.28}, "emptiest_W_site_before_it_was_emptied": {"height_A": 1.31, "neighbours_A": {"W": [2.68, 2.68, 2.69, 2.69, 2.69, 2.69, 2.76, 3.11, 3.17, 3.2, 3.2, 3.46, 3.46]}, "next_atom_beyond_those_A": 4.25, "Voronoi_volume_A3": 16.9}, "nearest_atom_to_that_site_now_A": 2.44, "Ti_to_that_A": 2.5, "over_the_lowest_form_eV": {"r²SCAN": 1.23}}, {"form": "H", "Ti": {"height_A": 1.44, "neighbours_A": {"W": [2.36, 2.57, 2.64, 2.64, 2.75, 2.78, 2.92, 2.92, 3.05]}, "next_atom_beyond_those_A": 3.11, "Voronoi_volume_A3": 15.7, "from_the_nearest_W_site_A": 1.09, "Bader_charge_e": 1.09}, "emptiest_W_site_before_it_was_emptied": {"height_A": 2.02, "neighbours_A": {"W": [2.59, 2.67, 2.68, 2.72, 2.72, 2.79, 3.11, 3.11, 3.15, 3.2, 3.2, 3.31, 3.31]}, "next_atom_beyond_those_A": 4.14, "Voronoi_volume_A3": 17.3}, "nearest_atom_to_that_site_now_A": 1.49, "Ti_to_that_A": 2.44, "host_atoms_well_off_their_sites": 2, "over_the_lowest_form_eV": {"r²SCAN": 1.26}}, {"form": "I", "Ti": {"height_A": 1.31, "neighbours_A": {"W": [2.62, 2.62, 2.7, 2.73, 2.74, 2.78, 2.91, 3.16, 3.19, 3.19, 3.23, 3.23]}, "next_atom_beyond_those_A": 3.97, "Voronoi_volume_A3": 17.7, "from_the_nearest_W_site_A": 0.18, "Bader_charge_e": 1.17}, "emptiest_W_site_before_it_was_emptied": {"height_A": 1.31, "neighbours_A": {"W": [2.68, 2.68, 2.69, 2.69, 2.69, 2.69, 2.76, 3.11, 3.17, 3.2, 3.2, 3.46, 3.46]}, "next_atom_beyond_those_A": 4.25, "Voronoi_volume_A3": 16.9}, "nearest_atom_to_that_site_now_A": 2.45, "Ti_to_that_A": 2.61, "over_the_lowest_form_eV": {"r²SCAN": 1.45}}, {"form": "J", "Ti": {"height_A": 2.06, "neighbours_A": {"W": [2.6, 2.66, 2.74, 2.78, 2.8, 3.01, 3.08, 3.11, 3.16, 3.25, 3.26]}, "next_atom_beyond_those_A": 3.44, "Voronoi_volume_A3": 19.3, "from_the_nearest_W_site_A": 0.12, "Bader_charge_e": 1.22}, "emptiest_W_site_before_it_was_emptied": {"height_A": 3.46, "neighbours_A": {"W": [2.68, 2.72, 2.72, 2.73, 2.74, 2.75, 2.75, 2.77, 3.16, 3.16, 3.17, 3.19, 3.19]}, "next_atom_beyond_those_A": 3.97, "Voronoi_volume_A3": 16.1}, "nearest_atom_to_that_site_now_A": 2.61, "Ti_to_that_A": 2.61, "over_the_lowest_form_eV": {"r²SCAN": 2.28}}], "lowest_form_over_the_lowest_state_of_Ti_here_eV": {"r²SCAN": 2.07, "PBEsol": 2.03, "RPBE": 1.95}, "main_hops": [{"hop": 1, "between_forms": ["one that isn't listed", "one that isn't listed"], "atoms_that_move_A": [["W", 2.4]], "W_at_the_top": {"height_A": 0.65, "neighbours_A": {"W": [2.45, 2.5, 2.66], "Ti": [2.63]}, "next_atom_beyond_those_A": 2.95, "Voronoi_volume_A3": 18.6, "Bader_charge_e": -0.34}, "top_over_the_lowest_form_eV": {"r²SCAN": 2.49}}, {"hop": 2, "between_forms": ["J", "F"], "atoms_that_move_A": [["Ti", 2.47], ["W", 0.98]], "Ti_at_the_top": {"height_A": 2.32, "neighbours_A": {"W": [2.65, 2.71, 2.75, 2.76, 2.83, 2.91, 2.96, 3.14, 3.15]}, "next_atom_beyond_those_A": 3.65, "Voronoi_volume_A3": 20.2, "Bader_charge_e": 1.23}, "top_over_its_two_ends_eV": {"r²SCAN": [0.25, 1.32]}, "top_over_the_lowest_form_eV": {"r²SCAN": 2.53}}, {"hop": 3, "between_forms": ["D", "G"], "atoms_that_move_A": [["W", 2.39]], "W_at_the_top": {"height_A": 0.62, "neighbours_A": {"W": [2.44, 2.51, 2.63, 2.65]}, "next_atom_beyond_those_A": 2.93, "Voronoi_volume_A3": 18.6, "Bader_charge_e": -0.2}, "top_over_its_two_ends_eV": {"r²SCAN": [1.56, 1.31]}, "top_over_the_lowest_form_eV": {"r²SCAN": 2.54}}, {"hop": 4, "between_forms": ["J", "one that isn't listed"], "atoms_that_move_A": [["W", 1.33]], "W_at_the_top": {"height_A": 1.55, "neighbours_A": {"W": [2.68, 2.69, 2.7, 2.74, 2.89, 2.92, 2.95, 2.99, 3.05], "Ti": [2.93]}, "next_atom_beyond_those_A": 3.85, "Voronoi_volume_A3": 19.1, "Bader_charge_e": -0.19}, "top_over_the_lowest_form_eV": {"r²SCAN": 2.57}}, {"hop": 5, "between_forms": ["one that isn't listed", "one that isn't listed"], "atoms_that_move_A": [["W", 2.44]], "W_at_the_top": {"height_A": 0.63, "neighbours_A": {"W": [2.44, 2.52, 2.63, 2.68, 2.88, 3.05]}, "next_atom_beyond_those_A": 3.24, "Voronoi_volume_A3": 18.6, "Bader_charge_e": -0.14}, "top_over_the_lowest_form_eV": {"r²SCAN": 2.68}}, {"hop": 6, "between_forms": ["I", "E"], "atoms_that_move_A": [["W", 2.54]], "W_at_the_top": {"height_A": 0.63, "neighbours_A": {"Ti": [2.4], "W": [2.5, 2.66, 2.67, 2.92, 3.0]}, "next_atom_beyond_those_A": 3.26, "Voronoi_volume_A3": 18.7, "Bader_charge_e": -0.29}, "top_over_its_two_ends_eV": {"r²SCAN": [1.23, 1.62]}, "top_over_the_lowest_form_eV": {"r²SCAN": 2.68}}, {"hop": 7, "between_forms": ["H", "C"], "atoms_that_move_A": [["Ti", 2.52], ["W", 1.57]], "Ti_at_the_top": {"height_A": 2.04, "neighbours_A": {"W": [2.34, 2.41, 2.46, 2.64, 2.87, 2.88]}, "next_atom_beyond_those_A": 3.05, "Voronoi_volume_A3": 16.7, "Bader_charge_e": 0.96}, "top_over_its_two_ends_eV": {"r²SCAN": [1.45, 1.81]}, "top_over_the_lowest_form_eV": {"r²SCAN": 2.7}}], "lowest_route_along_[1-10]": {"hops_in_a_repeat": 12, "repeat_A": {"[1-10]": 4.48, "[22-1]": 0.0}, "highest_hop": 4, "migration_barrier_eV": {"r²SCAN": 2.57, "PBEsol": 2.4, "RPBE": 2.36}}, "lowest_route_along_[22-1]": {"hops_in_a_repeat": 24, "repeat_A": {"[1-10]": 2.24, "[22-1]": 4.75}, "highest_hop": 7, "migration_barrier_eV": {"r²SCAN": 2.7, "PBEsol": 2.47, "RPBE": 2.56}}}, {"defect": "Ti as an interstitial, or on a site beside an interstitial W atom", "searched": {"PET-MAD": {"starts": 183, "forms": 72, "paths": 1950}, "r²SCAN": {"forms": 15, "paths": 14, "further_tops_looked_at": 28}}, "forms": [{"form": "A", "Ti": {"height_A": 0.1, "neighbours_A": {"W": [2.75, 3.08, 3.13, 3.13, 3.14, 3.14, 3.14, 3.18, 3.18, 3.21, 3.24, 3.25, 3.25, 3.35, 3.35, 3.39, 3.39]}, "next_atom_beyond_those_A": 3.77, "Voronoi_volume_A3": 20.5, "from_the_nearest_W_site_A": 0.26, "Bader_charge_e": 1.42}, "W_atom_farthest_off_a_site": {"height_A": 0.03, "neighbours_A": {"W": [2.47, 2.57, 2.59, 2.6, 2.69, 2.72, 2.77]}, "next_atom_beyond_those_A": 3.25, "Voronoi_volume_A3": 16.3, "from_the_nearest_W_site_A": 1.28}, "Ti_to_that_A": 3.25, "host_atoms_well_off_their_sites": 2, "over_the_lowest_form_eV": {"r²SCAN": 0.0}}, {"form": "B", "Ti": {"height_A": 0.04, "neighbours_A": {"W": [2.44, 2.56, 2.57, 2.58, 2.7, 2.73, 2.78]}, "next_atom_beyond_those_A": 3.2, "Voronoi_volume_A3": 16.1, "from_the_nearest_W_site_A": 1.26, "Bader_charge_e": 1.11, "moment_muB": 0.29}, "W_atom_farthest_off_a_site": {"height_A": 0.04, "neighbours_A": {"Ti": [2.44], "W": [2.57, 2.59, 2.59, 2.67, 2.7, 2.74]}, "next_atom_beyond_those_A": 3.28, "Voronoi_volume_A3": 16.2, "from_the_nearest_W_site_A": 1.28}, "Ti_to_that_A": 2.44, "host_atoms_well_off_their_sites": 1, "over_the_lowest_form_eV": {"r²SCAN": 0.99}}, {"form": "C", "Ti": {"height_A": 1.58, "neighbours_A": {"W": [2.45, 2.62, 2.71, 2.71, 2.75, 2.75, 2.78, 2.85, 2.97, 3.04, 3.12, 3.12]}, "next_atom_beyond_those_A": 3.43, "Voronoi_volume_A3": 15.2, "from_the_nearest_W_site_A": 0.17, "Bader_charge_e": 1.21}, "W_atom_farthest_off_a_site": {"height_A": 0.4, "neighbours_A": {"W": [2.43, 2.57, 2.68, 2.68, 2.83, 2.92, 2.98, 2.99], "Ti": [2.45]}, "next_atom_beyond_those_A": 3.2, "Voronoi_volume_A3": 15.5, "from_the_nearest_W_site_A": 1.53}, "Ti_to_that_A": 2.45, "host_atoms_well_off_their_sites": 2, "over_the_lowest_form_eV": {"r²SCAN": 1.03}}, {"form": "D", "Ti": {"height_A": 0.6, "neighbours_A": {"W": [2.37, 2.53, 2.54, 2.75, 2.76, 2.93, 2.97, 2.97, 3.04, 3.05, 3.07]}, "next_atom_beyond_those_A": 3.63, "Voronoi_volume_A3": 15.8, "from_the_nearest_W_site_A": 1.38, "Bader_charge_e": 1.05}, "host_atoms_well_off_their_sites": 1, "over_the_lowest_form_eV": {"r²SCAN": 1.18}}, {"form": "E", "Ti": {"height_A": 0.72, "neighbours_A": {"W": [2.36, 2.51, 2.55, 2.75, 2.75, 2.91, 2.97, 2.97, 3.06, 3.08, 3.08]}, "next_atom_beyond_those_A": 3.65, "Voronoi_volume_A3": 15.7, "from_the_nearest_W_site_A": 1.48, "Bader_charge_e": 1.05}, "host_atoms_well_off_their_sites": 2, "over_the_lowest_form_eV": {"r²SCAN": 1.26}}, {"form": "F", "Ti": {"height_A": 1.5, "neighbours_A": {"W": [2.68, 2.7, 2.71, 2.72, 2.72, 2.74, 2.78, 2.82, 3.08, 3.23, 3.23, 3.25, 3.25]}, "next_atom_beyond_those_A": 3.54, "Voronoi_volume_A3": 16.2, "from_the_nearest_W_site_A": 0.05, "Bader_charge_e": 1.2}, "W_atom_farthest_off_a_site": {"height_A": 1.1, "neighbours_A": {"W": [2.32, 2.55, 2.58, 2.58, 2.64, 2.68]}, "next_atom_beyond_those_A": 2.97, "Voronoi_volume_A3": 15.5, "from_the_nearest_W_site_A": 1.47}, "Ti_to_that_A": 3.54, "host_atoms_well_off_their_sites": 2, "over_the_lowest_form_eV": {"r²SCAN": 1.9}}], "lowest_form_over_the_lowest_state_of_Ti_here_eV": {"r²SCAN": 1.65, "PBEsol": 1.58, "RPBE": 1.45}, "main_hops": [{"hop": 1, "between_forms": ["B", "D"], "atoms_that_move_A": [["Ti", 1.43], ["W", 1.2], ["W", 1.19]], "Ti_at_the_top": {"height_A": 0.19, "neighbours_A": {"W": [2.39, 2.4, 2.41]}, "next_atom_beyond_those_A": 2.68, "Voronoi_volume_A3": 14.8, "Bader_charge_e": 0.88}, "top_over_its_two_ends_eV": {"r²SCAN": [0.53, 0.34]}, "top_over_the_lowest_form_eV": {"r²SCAN": 1.52}}, {"hop": 2, "between_forms": ["E", "F"], "atoms_that_move_A": [["W", 1.55], ["Ti", 1.51], ["W", 0.81], ["W", 0.81]], "Ti_at_the_top": {"height_A": 1.17, "neighbours_A": {"W": [2.43, 2.67, 2.72, 2.8, 2.8, 2.85, 2.85, 3.02, 3.02]}, "next_atom_beyond_those_A": 3.24, "Voronoi_volume_A3": 16.9, "Bader_charge_e": 1.1}, "top_over_its_two_ends_eV": {"r²SCAN": [0.97, 0.34]}, "top_over_the_lowest_form_eV": {"r²SCAN": 2.24}}, {"hop": 3, "between_forms": ["C", "F"], "atoms_that_move_A": [["W", 1.42], ["W", 1.3]], "W_at_the_top": {"height_A": 1.1, "neighbours_A": {"W": [2.47, 2.58, 2.73, 2.73, 2.86, 2.86, 3.07, 3.07, 3.18, 3.24], "Ti": [2.76]}, "next_atom_beyond_those_A": 3.7, "Voronoi_volume_A3": 16.7, "Bader_charge_e": -0.27}, "top_over_its_two_ends_eV": {"r²SCAN": [1.4, 0.53]}, "top_over_the_lowest_form_eV": {"r²SCAN": 2.43}}], "lowest_route_along_[1-10]": {"hops_in_a_repeat": 4, "repeat_A": {"[1-10]": 4.48, "[22-1]": 0.0}, "highest_hop": 1, "migration_barrier_eV": {"r²SCAN": 1.52, "PBEsol": 1.36, "RPBE": 1.59}}, "lowest_route_along_[22-1]": {"hops_in_a_repeat": 6, "repeat_A": {"[1-10]": 2.24, "[22-1]": 4.75}, "highest_hop": 3, "migration_barrier_eV": {"r²SCAN": 2.43, "PBEsol": 2.26, "RPBE": 2.42}}}], "result": {"in the perfect crystal": {"carried_in_r²SCAN_by": "Ti in place of W, with one W vacancy", "activation_energy_eV": {"r²SCAN": 5.57, "PBEsol": 5.29, "RPBE": 4.98}}, "along [1-10]": {"carried_in_r²SCAN_by": "Ti as an interstitial, or on a site beside an interstitial W atom", "activation_energy_eV": {"r²SCAN": 3.17, "PBEsol": 2.95, "RPBE": 3.03}}, "along [22-1]": {"carried_in_r²SCAN_by": "Ti as an interstitial, or on a site beside an interstitial W atom", "activation_energy_eV": {"r²SCAN": 4.08, "PBEsol": 3.85, "RPBE": 3.87}}, "segregation_energy_eV_negative_if_bound": {"r²SCAN": -0.48, "PBEsol": -0.37, "RPBE": -0.44}, "easiest_top_over_the_lowest_state_in_the_perfect_crystal_eV": {"r²SCAN": 2.69, "PBEsol": 2.58, "RPBE": 2.59}, "easiest_direction_less_the_perfect_crystal_eV": {"r²SCAN": -2.4, "PBEsol": -2.34, "RPBE": -1.94}, "agreement": "The methods agree on the sign. In r²SCAN, PBEsol and RPBE the activation energy is lower along the boundary. They span 0.46 eV, or 19% of the largest.", "with_the_segregation_energy_counted": {"about": "That difference plus the segregation energy is the change in the activation energy of the flux of Ti, while it's dilute and in equilibrium with the perfect crystal. A strongly bound one soon fills its sites, and then gains less.", "easiest_direction_less_the_perfect_crystal_eV": {"r²SCAN": -2.88, "PBEsol": -2.71, "RPBE": -2.39}, "agreement": "The methods agree on the sign. In r²SCAN, PBEsol and RPBE that flux has a lower activation energy along the boundary. They span 0.49 eV, or 17% of the largest."}, "log10_rates": {"about": "The common logarithm of (kT/h) exp(−E/kT), per second, with that activation energy as E. The prefactor is assumed, and entropies and correlation are left out, so it may be off by a few powers of ten.", "at_100_C": {"easiest direction": {"r²SCAN": -29.9, "PBEsol": -27.0, "RPBE": -28.0, "spread": 2.9}, "perfect crystal": {"r²SCAN": -62.3, "PBEsol": -58.6, "RPBE": -54.4, "spread": 7.9}}, "at_400_C": {"easiest direction": {"r²SCAN": -10.6, "PBEsol": -8.9, "RPBE": -9.5, "spread": 1.7}, "perfect crystal": {"r²SCAN": -28.6, "PBEsol": -26.5, "RPBE": -24.1, "spread": 4.5}}}}, "structures": {"of": "Ti as an interstitial, or on a site beside an interstitial W atom, at the boundary, relaxed in r²SCAN", "cell_A": [[8.9633, 0.0, 0.0], [0.0, 9.507, 0.0], [0.0, 0.0, 26.0919]], "boundary_at_z_A": 13.05, "symbols": "W W W W W W W W W W W W W W W W W W W W W W W W W W W W W W W W W W W W W W W W W W W W W W W W W W W W W W W W W W W W W W W W W W W W W W W W W W W W W W W W W W W W W W W W W W W W W W W W W W W W W W W W W W W W W W W W W W W W W W W W W W W W W W W W W W W W W W W W Ti", "lowest_form_A": [[-1.12, 2.42, 0.05], [1.12, 4.51, 0.35], [1.12, 1.89, 1.45], [1.12, 1.8, 24.79], [3.36, 2.42, 0.05], [5.6, 4.51, 0.35], [5.6, 1.89, 1.45], [5.6, 1.8, 24.79], [1.12, 7.17, 0.05], [3.36, 9.26, 0.35], [3.36, 6.64, 1.45], [3.36, 6.55, 24.79], [5.6, 7.17, 0.05], [7.84, 9.26, 0.35], [7.84, 6.64, 1.45], [7.84, 6.55, 24.79], [-1.12, 4.04, 2.1], [3.36, 1.34, 2.85], [1.12, 3.47, 3.59], [1.12, 0.81, 4.34], [-1.12, 2.93, 5.06], [3.36, 0.29, 5.81], [1.12, 2.4, 6.56], [-1.12, 4.51, 7.29], [3.36, 1.88, 8.05], [1.12, 3.98, 8.76], [1.13, 1.32, 9.51], [-1.12, 3.45, 10.27], [3.36, 0.76, 11.02], [1.07, 2.82, 11.68], [3.36, 2.38, 13.1], [1.15, 0.3, 13.48], [1.06, 2.85, 14.57], [3.36, 0.73, 15.19], [1.13, 1.28, 16.71], [1.12, 3.93, 17.48], [3.36, 1.83, 18.17], [-1.12, 4.46, 18.95], [1.12, 2.35, 19.68], [3.36, 0.24, 20.42], [-1.12, 2.87, 21.16], [1.12, 0.74, 21.89], [1.12, 3.41, 22.66], [3.36, 1.27, 23.41], [-1.12, 3.98, 24.09], [3.36, 4.04, 2.11], [7.84, 1.34, 2.84], [5.6, 3.47, 3.59], [5.6, 0.81, 4.34], [3.36, 2.93, 5.07], [7.84, 0.29, 5.81], [5.6, 2.4, 6.56], [3.36, 4.51, 7.31], [7.84, 1.88, 8.03], [5.6, 3.98, 8.76], [5.59, 1.32, 9.51], [3.36, 3.47, 10.35], [7.84, 0.75, 10.96], [5.66, 2.82, 11.68], [7.84, 2.2, 13.09], [5.57, 0.3, 13.47], [4.6, 4.86, 13.08], [7.84, 0.72, 15.26], [3.36, 3.45, 15.89], [5.59, 1.28, 16.71], [5.6, 3.93, 17.48], [7.84, 1.82, 18.2], [3.36, 4.46, 18.92], [5.6, 2.35, 19.68], [7.84, 0.24, 20.43], [3.36, 2.87, 21.16], [5.6, 0.74, 21.89], [5.6, 3.4, 22.66], [7.84, 1.27, 23.41], [3.36, 3.98, 24.09], [1.12, 8.8, 2.1], [5.6, 6.09, 2.85], [3.36, 8.23, 3.58], [3.36, 5.56, 4.34], [1.12, 7.69, 5.06], [5.6, 5.05, 5.81], [3.36, 7.16, 6.56], [1.12, 9.27, 7.3], [5.6, 6.64, 8.02], [3.36, 8.75, 8.79], [3.36, 6.09, 9.56], [1.12, 8.24, 10.3], [5.7, 5.57, 10.88], [3.36, 7.66, 11.73], [5.66, 7.21, 13.12], [2.13, 4.86, 13.08], [3.36, 7.59, 14.51], [5.69, 5.54, 15.34], [1.13, 8.18, 15.96], [3.36, 6.04, 16.7], [3.36, 8.7, 17.45], [5.6, 6.59, 18.22], [1.13, 9.22, 18.93], [3.36, 7.1, 19.68], [5.6, 4.99, 20.43], [1.12, 7.62, 21.17], [3.36, 5.5, 21.89], [3.36, 8.16, 22.66], [5.6, 6.02, 23.42], [1.12, 8.74, 24.09], [5.6, 8.8, 2.1], [10.08, 6.1, 2.85], [7.84, 8.23, 3.58], [7.84, 5.56, 4.34], [5.6, 7.69, 5.06], [10.09, 5.05, 5.81], [7.84, 7.16, 6.54], [5.6, 9.27, 7.3], [10.09, 6.64, 8.02], [7.84, 8.76, 8.76], [7.84, 6.12, 9.49], [5.6, 8.24, 10.3], [9.98, 5.57, 10.88], [7.84, 7.73, 11.69], [10.02, 7.21, 13.12], [-1.12, 3.42, 15.97], [7.84, 7.7, 14.54], [9.99, 5.54, 15.34], [5.6, 8.18, 15.96], [7.84, 6.07, 16.74], [7.84, 8.71, 17.47], [10.09, 6.59, 18.22], [5.6, 9.22, 18.93], [7.84, 7.11, 19.7], [10.09, 4.99, 20.43], [5.6, 7.62, 21.17], [7.84, 5.5, 21.9], [7.84, 8.16, 22.67], [10.08, 6.02, 23.42], [5.6, 8.74, 24.09], [-3.3, 2.85, 14.57], [7.84, 4.95, 13.14]], "top_of_the_easiest_route_A": [[-1.12, 2.42, 0.05], [1.12, 4.51, 0.35], [1.12, 1.89, 1.45], [1.12, 1.8, 24.79], [3.36, 2.42, 0.05], [5.6, 4.51, 0.35], [5.6, 1.89, 1.45], [5.6, 1.8, 24.79], [1.12, 7.17, 0.05], [3.36, 9.26, 0.35], [3.36, 6.64, 1.45], [3.36, 6.55, 24.79], [5.6, 7.17, 0.05], [7.84, 9.26, 0.35], [7.84, 6.64, 1.45], [7.84, 6.55, 24.79], [-1.12, 4.04, 2.11], [3.36, 1.35, 2.85], [1.12, 3.48, 3.58], [1.12, 0.82, 4.34], [-1.12, 2.94, 5.07], [3.37, 0.3, 5.81], [1.12, 2.42, 6.54], [-1.12, 4.52, 7.32], [3.39, 1.89, 8.04], [1.12, 3.96, 8.78], [1.12, 1.28, 9.38], [-1.1, 3.48, 10.35], [3.44, 0.76, 11.02], [1.13, 2.33, 11.59], [3.37, 2.42, 13.11], [1.12, 0.17, 13.54], [1.14, 2.76, 14.62], [3.38, 0.73, 15.19], [-1.12, 3.42, 15.96], [1.12, 1.26, 16.72], [1.12, 3.93, 17.46], [3.37, 1.81, 18.18], [-1.12, 4.46, 18.93], [1.12, 2.34, 19.68], [3.36, 0.23, 20.42], [-1.12, 2.86, 21.15], [1.12, 0.74, 21.89], [1.12, 3.4, 22.66], [3.36, 1.27, 23.41], [-1.12, 3.98, 24.08], [3.36, 4.04, 2.11], [7.84, 1.35, 2.85], [5.6, 3.48, 3.59], [5.6, 0.82, 4.35], [3.36, 2.94, 5.07], [7.84, 0.3, 5.81], [5.6, 2.42, 6.57], [3.37, 4.52, 7.32], [7.82, 1.89, 8.04], [5.6, 4.02, 8.81], [5.6, 1.36, 9.55], [3.35, 3.48, 10.34], [7.78, 0.78, 11.01], [5.61, 2.99, 11.75], [7.84, 2.39, 13.12], [5.6, 0.32, 13.43], [5.61, 2.87, 14.54], [7.84, 0.73, 15.2], [3.38, 3.42, 15.98], [5.6, 1.28, 16.7], [5.6, 3.94, 17.46], [7.84, 1.82, 18.18], [3.36, 4.46, 18.93], [5.6, 2.35, 19.68], [7.84, 0.23, 20.42], [3.36, 2.86, 21.15], [5.6, 0.74, 21.89], [5.6, 3.4, 22.65], [7.84, 1.27, 23.41], [3.36, 3.98, 24.08], [1.12, 8.79, 2.1], [5.6, 6.1, 2.85], [3.36, 8.23, 3.58], [3.36, 5.57, 4.35], [1.12, 7.69, 5.06], [5.6, 5.06, 5.83], [3.36, 7.17, 6.56], [1.12, 9.26, 7.28], [5.6, 6.65, 8.05], [3.37, 8.77, 8.79], [3.38, 6.12, 9.53], [1.12, 8.29, 10.33], [5.6, 5.57, 11.01], [3.36, 7.71, 11.73], [5.6, 7.18, 13.1], [3.53, 5.04, 13.58], [3.35, 7.65, 14.52], [5.58, 5.52, 15.24], [1.12, 8.17, 15.96], [3.36, 6.05, 16.71], [3.36, 8.69, 17.45], [5.6, 6.58, 18.19], [1.12, 9.21, 18.93], [3.36, 7.1, 19.68], [5.6, 4.99, 20.42], [1.12, 7.62, 21.16], [3.36, 5.5, 21.89], [3.36, 8.16, 22.66], [5.6, 6.02, 23.41], [1.12, 8.73, 24.08], [5.6, 8.8, 2.1], [10.08, 6.1, 2.85], [7.84, 8.23, 3.59], [7.84, 5.57, 4.35], [5.6, 7.7, 5.07], [10.08, 5.05, 5.82], [7.84, 7.17, 6.57], [5.6, 9.28, 7.32], [10.08, 6.65, 8.02], [7.84, 8.77, 8.79], [7.83, 6.12, 9.55], [5.6, 8.24, 10.32], [10.1, 5.63, 10.82], [7.83, 7.73, 11.73], [10.06, 7.08, 13.11], [7.42, 5.07, 13.36], [7.84, 7.66, 14.52], [10.08, 5.52, 15.29], [5.6, 8.18, 15.95], [7.83, 6.05, 16.69], [7.84, 8.7, 17.45], [10.08, 6.58, 18.19], [5.6, 9.21, 18.92], [7.84, 7.1, 19.68], [10.08, 4.99, 20.42], [5.6, 7.62, 21.16], [7.84, 5.5, 21.89], [7.84, 8.16, 22.66], [10.08, 6.02, 23.41], [5.6, 8.73, 24.09], [0.99, 4.37, 12.86]]}, "run_times": ["search for forms and paths on the learned potential PET-MAD, 28 runs (127 to 137 atoms): 2 to 1,750 s each on 8 vCPUs (AMD EPYC, Intel Xeon).", "search for forms and paths on the learned potential PET-MAD, 2 runs (135 to 137 atoms): 1,917 to 2,088 s each on 16 vCPUs (AMD EPYC, Intel Xeon).", "r²SCAN relaxations of forms, paths and saddles in the DFT code, 88 runs (127 to 137 atoms): 152 to 9,776 s each on 8 vCPUs (AMD EPYC).", "r²SCAN single point, with a search for lower electronic states, in the DFT code, 9 runs (127 to 136 atoms): 248 to 770 s each on 16 vCPUs (AMD EPYC).", "PBEsol stresses of the perfect crystal, for its lattice, in the DFT code (1 atoms): 4 s on 16 vCPUs (AMD EPYC).", "PBEsol single point, with a search for lower electronic states, in the DFT code, 11 runs (127 to 137 atoms): 13 to 29 s each on one H200.", "RPBE stresses of the perfect crystal, for its lattice, in the DFT code (1 atoms): 5 s on 16 vCPUs (AMD EPYC).", "RPBE single point, with a search for lower electronic states, in the DFT code, 10 runs (127 to 137 atoms): 18 to 44 s each on one H200.", "r²SCAN single point, with a search for lower electronic states, in the DFT code, 22 runs (135 to 137 atoms): 36 to 53 s each on one H200.", "r²SCAN single point, with a search for lower electronic states, in the DFT code, 5 runs (128 to 135 atoms): 36 to 47 s each on one H100.", "PBEsol single point, with a search for lower electronic states, in the DFT code, 2 runs (135 atoms): 21 to 23 s each on one H100.", "RPBE single point, with a search for lower electronic states, in the DFT code, 3 runs (135 atoms): 22 to 26 s each on one H100.", "PBEsol single point, with a search for lower electronic states, in the DFT code, 2 runs (128 to 136 atoms): 88 to 303 s each on 16 vCPUs (AMD EPYC).", "RPBE single point, with a search for lower electronic states, in the DFT code, 2 runs (128 to 136 atoms): 81 to 293 s each on 16 vCPUs (AMD EPYC)."]}